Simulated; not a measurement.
{"material": "I4/mcm Ta₅Si₃(110) on F-43m YNiSb(110)", "family": "metals on semiconductors and insulators", "design": {"substrate": "YNiSb", "film": "Ta5Si3", "fit": 1}, "method": "One abrupt interface between two stoichiometric slabs in vacuum, at 0 K, with the film strained to the substrate. Indices are on the axes of each space group's standard setting. Each crystal was relaxed beforehand in r²SCAN+rVV10 in VASP. The learned potential PET-MAD ranked its faces and endings, and with D3 chose the arrangement, and but for magnetic metals and some other magnets set the film's thinning and inner displacements and each slab's far face, which DFT holds as they are. r²SCAN+rVV10 in our DFT code (PAW, 480 eV, dipole correction) relaxed up to 6 Å on each side of the interface, and the same atoms of each slab alone, for up to three pairs of endings. The values are those of the pair with the highest work of separation less the cost of its two cuts, which is the potential's less what the bare slabs gain in DFT. Band edges are those of the unstrained bulk crystals in HSE06, plus any spin–orbit shift from r²SCAN in VASP, lined up by the atoms' potentials in each slab's middle, and followed to the interface along any field there.", "check_against_measurements": {"summary": "The barriers were compared with published measurements on 249 pairs, whatever face was measured and with a pair's two barriers related by its measured gap, and were 0.45 eV off for electrons and 0.53 for holes (root mean square), with the largest misses on wide gaps. Their differences between two substrates under one metal beat predicting none, though for electrons only narrowly without the gaps of over 5 eV, but those between two metals on one substrate didn't: they were 0.44 eV off against 0.38, though 70% of those measured at 0.2 eV or more had the right sign. The works were compared with those of 62 pairs, mostly from liquid drops on ceramics or glass and then raised by 28% (the median by which the solid metals' calculated surface energies exceed their liquids' measured surface tensions), and were 0.76 J/m² too high on average, most of all on nitrides, SiC and diamond, and their differences were worse than predicting none (1.04 against 0.54 J/m²). The dipole is unchecked. Where two metals' barriers were calculated to differ by 0.65 eV or more, the measured difference was typically a third of that, so a ranking of metals is the calculation's, and may not hold in real contacts. The 25 electron barriers that were calculated at 0.6 eV or less, with 1.5 eV or more for holes, were 0.5 eV too low on average. About a fifth of the library was added after this comparison: most of its magnets, ordered alloys and semimetals, every crystal of over 24 atoms, and those with Pr, Nd or a noble gas. Eleven electron barriers with those metals, seven of them Cr's, were then 0.77 eV off, or 0.43 without Cr on BN, which was 2.2 eV too low. Three more were stopped unfinished.", "properties": {"electron barrier": {"bar": "missed, with an error in a change of substrate of 0.63 eV, against a bar of 0.40 and 1.31 for predicting no change", "least_change_taken_as_resolved": "0.65 eV"}, "hole barrier": {"bar": "missed, with an error in a change of substrate of 0.80 eV, against a bar of 0.40 and 1.71 for predicting no change", "least_change_taken_as_resolved": "0.8 eV"}}, "failed": {"a barrier's change between two metals on one substrate": "an error of 0.44 eV, against a bar of 0.40 and 0.38 for predicting no change", "work of separation": "an error in a change of 1.04 J/m², against a bar of 0.45 and 0.54 for predicting no change"}}, "known_limit": "Against measurements of liquid metals on crystals with a gap, this method's works of separation did worse than predicting no change. They are those of ideal, clean faces, and can be many times the measured ones, above all on diamond, SiC and nitrides. Our DFT code often warns that a k-mesh, which is shifted off Γ, lacks the crystal's symmetry. For 107 bulk crystals with that warning, the HSE06 gaps were within 0.1 eV of VASP's. Its effect on the slabs is untested.", "warnings": ["Nothing tests how far the two crystals would react in time, or whether this interface could be grown. Other faces, endings or oxygen contents can give very different values."], "caution": "Some of these results are doubtful; see the notes after them.", "substrate": {"formula": "YNiSb", "space_group": "F-43m", "lattice_lengths_A": [6.312, 6.312, 6.312], "face": "(110)", "cells_in_the_ending": 1, "outer_planes_before_relaxing": "YNiSb, YNiSb at 2.2 Å", "on_the_relaxed_bare_face": "each element's outermost atom lies at a depth of 0.0 Å for Sb, 0.1 Å for Y and 0.3 Å for Ni", "hse06_gap_eV": 0.4, "r2scan_rvv10_gap_without_spin_orbit_coupling_eV": 0.4, "spin_orbit_coupling_included": true, "bare_ionisation_energy_eV": 3.8, "bare_electron_affinity_eV": 3.4}, "film": {"formula": "Ta5Si3", "space_group": "I4/mcm", "lattice_lengths_A": [9.935, 9.935, 5.081], "face": "(110)", "cells_in_the_ending": 1, "outer_planes_before_relaxing": "Ta₂, Ta₂Si at 1.0 Å, Si₂ at 2.1 Å", "on_the_relaxed_bare_face": "each element's outermost atom lies at a depth of 0.0 Å for Ta and 0.6 Å for Si", "note": "The lattice lengths are the unstrained crystal's, and the bare levels the strained film's.", "bare_work_function_eV": 4.23}, "fit": "3 cells of Ta₅Si₃(110) on 4 of YNiSb(110), with [1-11] along [1-1-2], in 112.7 Å² and 216 atoms; the film is strained by +3.8% and +1.4% in the plane and −1.2% along its normal", "values": {"electron_barrier_eV": 0.24, "hole_barrier_eV": 0.16, "work_of_separation_J_per_m2": 2.99, "shortest_distance_across_A": 2.24, "interface_dipole_eV": 0.58}, "standard_errors": {"work_of_separation_J_per_m2": 0.02, "electron_barrier_eV": 0.06, "hole_barrier_eV": 0.06, "interface_dipole_eV": 0.01, "shortest_distance_across_A": 0.06}, "definitions": {"electron_barrier_eV": "The substrate's conduction edge less the Fermi level.", "hole_barrier_eV": "The Fermi level less the substrate's valence edge.", "work_of_separation_J_per_m2": "The energy to part the interface into two relaxed slabs, with the film still strained.", "shortest_distance_across_A": "The shortest distance between an atom of the substrate and one of the film.", "interface_dipole_eV": "How far joining raises the film's levels against the substrate's, from where a common vacuum level puts them.", "standard_errors": "Rough allowances for tied endings, a field in a slab, charge in r²SCAN's bands or a semimetal's gap on the k-mesh. They aren't statistical, and leave out the method's own error."}, "search": ["the learned potential PET-MAD, with D3's dispersion, relaxed 30 placings of 3 pairs of endings, and has a work of separation of 3.11 J/m² for this one", "YNiSb ends, before relaxing and in one cell of its face, in YNiSb, YNiSb at 2.2 Å", "Ta₅Si₃ ends, before relaxing and in one cell of its face, in Ta₂, Ta₂Si at 1.0 Å, Si₂ at 2.1 Å"], "other_endings": ["in the same DFT with Ta₅Si₃ ending in Ta₂Si, Ta₂ at 1.1 Å, Ta₂Si₂ at 2.5 Å, which ranks 0.05 J/m² behind: electron barrier 0.12 eV, hole barrier 0.28 eV, dipole +0.59 eV and work of separation 2.95 J/m², with a bare work function of 4.11 eV for Ta₅Si₃ and Si–Ni nearest across (its joined cell's furthest atom, of Ni, moved 1.46 Å; less sure, for a rearranged joined cell and the start of a reaction or of mixing)", "in the same DFT with Ta₅Si₃ ending in Si₂, Ta₂Si at 1.1 Å, Ta₂ at 2.1 Å, which ranks 0.62 J/m² behind: electron barrier 0.13 eV, hole barrier 0.27 eV, dipole +1.42 eV and work of separation 2.39 J/m², with a bare work function of 4.95 eV for Ta₅Si₃ and Si–Ni nearest across (its joined cell's furthest atom, of Ni, moved 1.55 Å; less sure, for a rearranged joined cell)", "another pair of endings ties with the first, in this ranking or in the potential's alone, so its values could have come first"], "bonding": "shortest distance across 2.24 Å (Si–Ni, the film's atom first); contacts within 1.17 times their covalent radii and 0.7 Å of both atoms' shortest: Si–Ni 1.8 per nm² at 2.24–2.28 Å, Ta–Ni 8.0 per nm² at 2.41–3.18 Å, Ta–Sb 8.0 per nm² at 2.71–3.27 Å, Si–Y 0.9 per nm² at 2.85 Å, Ta–Y 5.3 per nm² at 2.90–3.52 Å", "structure": {"cell_A": [[4.463, 6.312, 0.0], [-13.39, 6.312, 0.0], [0.0, 0.0, 48.0]], "symbols": "Y Ni Sb Y Ni Sb Y Ni Sb Y Ni Sb Y Ni Sb Y Ni Sb Y Ni Sb Y Ni Sb Y Ni Sb Y Ni Sb Y Ni Sb Y Ni Sb Y Ni Sb Y Ni Sb Y Ni Sb Y Ni Sb Y Ni Sb Y Ni Sb Y Ni Sb Y Ni Sb Y Ni Sb Y Ni Sb Y Ni Sb Y Ni Sb Y Ni Sb Y Ni Sb Y Ni Sb Y Ni Sb Y Ni Sb Y Ni Sb Y Ni Sb Y Ni Sb Y Ni Sb Y Ni Sb Y Ni Sb Y Ni Sb Y Ni Sb Y Ni Sb Y Ni Sb Y Ni Sb Ta Ta Si Si Ta Ta Si Ta Ta Si Si Ta Ta Si Ta Ta Ta Ta Si Si Ta Ta Si Ta Ta Si Si Ta Ta Si Ta Ta Ta Ta Si Si Ta Ta Si Ta Ta Si Si Ta Ta Si Ta Ta Ta Ta Si Si Ta Ta Si Ta Ta Si Si Ta Ta Si Ta Ta Ta Ta Si Si Ta Ta Si Ta Ta Si Si Ta Ta Si Ta Ta Ta Ta Si Si Ta Ta Si Ta Ta Si Si Ta Ta Si Ta Ta", "substrate_atoms": 120, "positions_from_the_learned_potential_A": [[-6.7, 9.51, 6.71], [-8.93, 7.82, 6.9], [-6.69, 6.38, 6.65], [-8.93, 6.31, 8.96], [-6.7, 11.02, 8.96], [-8.93, 9.48, 8.94], [-6.69, 9.47, 11.19], [-8.93, 7.89, 11.19], [-6.69, 6.31, 11.19], [-8.93, 6.31, 13.42], [-6.69, 11.05, 13.42], [-8.93, 9.47, 13.42], [-6.69, 9.47, 15.65], [-8.93, 7.89, 15.65], [-6.69, 6.31, 15.65], [-8.93, 6.31, 17.88], [-6.69, 11.05, 17.88], [-8.93, 9.47, 17.88], [-6.69, 9.47, 20.11], [-8.93, 7.89, 20.11], [-6.69, 6.31, 20.11], [-8.91, 6.34, 22.33], [-6.67, 11.06, 22.35], [-8.87, 9.5, 22.34], [-6.53, 9.62, 24.71], [-8.82, 8.0, 24.46], [-6.6, 6.39, 24.48], [-8.65, 6.6, 26.73], [-6.78, 9.46, 28.18], [-8.9, 9.67, 26.53], [-6.7, 3.2, 6.71], [-4.47, 7.82, 6.9], [-2.23, 6.38, 6.65], [-4.46, 6.31, 8.96], [-6.7, 4.71, 8.96], [-4.47, 9.48, 8.94], [-2.23, 9.47, 11.19], [-4.46, 7.89, 11.19], [-2.23, 6.31, 11.19], [-4.46, 6.31, 13.42], [-6.69, 4.73, 13.42], [-4.46, 9.47, 13.42], [-2.23, 9.47, 15.65], [-4.46, 7.89, 15.65], [-2.23, 6.31, 15.65], [-4.46, 6.31, 17.88], [-6.69, 4.73, 17.88], [-4.46, 9.47, 17.88], [-2.23, 9.47, 20.11], [-4.46, 7.89, 20.11], [-2.23, 6.31, 20.11], [-4.47, 6.31, 22.26], [-6.69, 4.72, 22.33], [-4.46, 9.5, 22.34], [-2.23, 9.46, 24.59], [-4.45, 7.87, 24.45], [-2.33, 6.33, 24.41], [-4.32, 6.3, 26.93], [-6.55, 4.86, 26.57], [-4.28, 9.63, 27.16], [2.23, 3.2, 6.71], [-0.0, 1.51, 6.9], [-11.16, 6.38, 6.65], [-8.93, 12.62, 8.96], [2.23, 4.71, 8.96], [-0.0, 3.17, 8.94], [-11.16, 9.47, 11.19], [0.0, 1.58, 11.19], [-11.16, 6.31, 11.19], [0.0, 0.0, 13.42], [2.23, 4.73, 13.42], [-0.0, 3.16, 13.42], [2.23, 3.16, 15.65], [-0.0, 1.58, 15.65], [-11.16, 6.31, 15.65], [0.0, 0.0, 17.88], [2.23, 4.73, 17.88], [-0.0, 3.16, 17.88], [-11.16, 9.47, 20.11], [-0.0, 1.58, 20.11], [-11.16, 6.31, 20.11], [4.44, 6.3, 22.36], [2.23, 4.72, 22.33], [-0.06, 3.12, 22.38], [2.23, 3.22, 24.52], [-0.03, 1.49, 24.59], [-11.13, 6.42, 24.56], [-13.22, 6.37, 27.27], [2.22, 4.77, 27.23], [-0.05, 3.09, 26.54], [-2.23, 3.2, 6.71], [-0.0, 7.82, 6.9], [2.23, 6.38, 6.65], [0.0, 6.31, 8.96], [-2.23, 4.71, 8.96], [-4.47, 3.17, 8.94], [-2.23, 3.16, 11.19], [0.0, 7.89, 11.19], [2.23, 6.31, 11.19], [-0.0, 6.31, 13.42], [-2.23, 4.73, 13.42], [-4.46, 3.16, 13.42], [-2.23, 3.16, 15.65], [-0.0, 7.89, 15.65], [2.23, 6.31, 15.65], [-0.0, 6.31, 17.88], [-2.23, 4.73, 17.88], [-4.46, 3.16, 17.88], [-2.23, 3.16, 20.11], [-0.0, 7.89, 20.11], [2.23, 6.31, 20.11], [0.03, 6.28, 22.36], [-2.25, 4.69, 22.33], [-4.47, 3.15, 22.35], [-2.38, 3.19, 24.68], [-0.04, 7.82, 24.55], [2.24, 6.32, 24.79], [-0.48, 6.02, 26.68], [-2.18, 3.33, 28.14], [-4.61, 2.9, 27.1], [-3.74, 5.27, 41.22], [-2.26, 3.19, 41.21], [-1.09, 5.58, 41.35], [-4.9, 2.88, 41.35], [0.58, 3.59, 40.07], [0.88, 6.96, 40.07], [-1.5, 2.12, 39.03], [-4.21, 3.36, 38.83], [-1.77, 5.09, 38.83], [-0.76, 7.38, 37.96], [0.73, 5.28, 37.96], [-0.26, 3.0, 36.93], [1.72, 7.56, 36.92], [-3.0, 4.23, 36.75], [-5.09, 2.75, 35.87], [-0.9, 5.7, 35.87], [-2.25, 3.17, 34.45], [-3.74, 5.29, 34.45], [0.45, 3.51, 34.45], [1.0, 7.04, 34.45], [-0.9, 5.74, 33.07], [-5.06, 2.77, 33.05], [-2.93, 4.24, 32.15], [-2.7, 1.29, 31.93], [-0.31, 2.99, 31.96], [0.68, 5.29, 31.07], [-0.73, 7.45, 31.02], [-1.74, 5.25, 29.93], [-4.19, 3.43, 30.02], [-1.29, 1.89, 29.69], [0.89, 6.95, 29.1], [0.69, 3.68, 29.08], [-6.71, 9.48, 41.22], [-5.23, 7.39, 41.21], [-4.07, 9.78, 41.35], [-7.87, 7.09, 41.35], [-2.4, 7.8, 40.07], [-6.56, 4.86, 40.07], [-4.48, 6.33, 39.03], [-7.19, 7.57, 38.83], [-4.75, 9.3, 38.83], [-8.2, 5.28, 37.96], [-6.71, 3.18, 37.96], [-3.24, 7.21, 36.93], [-5.72, 5.46, 36.92], [-5.97, 8.43, 36.75], [-8.07, 6.96, 35.87], [-3.87, 9.91, 35.87], [-5.22, 7.38, 34.45], [-6.72, 9.49, 34.45], [-2.52, 7.72, 34.45], [-6.44, 4.94, 34.45], [-3.88, 9.88, 33.05], [-8.05, 6.93, 33.07], [-6.02, 8.44, 32.15], [-5.68, 5.48, 31.95], [-3.24, 7.2, 31.94], [-6.69, 3.17, 31.03], [-8.19, 5.23, 31.05], [-4.69, 9.21, 30.04], [-7.24, 7.48, 29.96], [-4.47, 6.34, 29.74], [-6.67, 4.76, 28.97], [-2.22, 7.93, 28.95], [-0.76, 1.07, 41.22], [-8.21, 11.6, 41.21], [-11.51, 7.68, 41.35], [2.54, 4.99, 41.35], [-9.84, 5.7, 40.07], [-9.54, 9.07, 40.07], [-7.46, 10.54, 39.03], [3.23, 5.47, 38.83], [-12.19, 7.19, 38.83], [2.21, 3.18, 37.96], [-9.69, 7.38, 37.96], [-10.68, 5.1, 36.93], [-8.7, 9.66, 36.92], [-0.02, 0.02, 36.75], [2.35, 4.85, 35.87], [-11.31, 7.81, 35.87], [-8.2, 11.58, 34.45], [-0.77, 1.08, 34.45], [-9.96, 5.62, 34.45], [-9.41, 9.14, 34.45], [-11.33, 7.77, 33.07], [2.35, 4.87, 33.07], [4.41, 6.31, 32.18], [-8.67, 9.68, 31.97], [-6.25, 11.35, 31.93], [-9.65, 7.37, 31.07], [2.21, 3.18, 31.1], [-12.1, 7.23, 30.15], [3.11, 5.42, 30.06], [-7.75, 10.77, 29.72], [-9.75, 8.93, 29.02], [-9.88, 5.62, 29.19]], "relaxed_positions_A": [[-6.7, 9.51, 6.71], [-8.93, 7.82, 6.9], [-6.69, 6.38, 6.65], [-8.93, 6.31, 8.96], [-6.7, 11.02, 8.96], [-8.93, 9.48, 8.94], [-6.69, 9.47, 11.19], [-8.93, 7.89, 11.19], [-6.69, 6.31, 11.19], [-8.93, 6.31, 13.42], [-6.69, 11.05, 13.42], [-8.93, 9.47, 13.42], [-6.69, 9.47, 15.65], [-8.93, 7.89, 15.65], [-6.69, 6.31, 15.65], [-8.93, 6.31, 17.88], [-6.69, 11.05, 17.88], [-8.93, 9.47, 17.88], [-6.69, 9.47, 20.11], [-8.93, 7.89, 20.11], [-6.69, 6.31, 20.11], [-8.92, 6.35, 22.34], [-6.67, 11.06, 22.34], [-8.88, 9.5, 22.34], [-6.52, 9.63, 24.72], [-8.8, 8.03, 24.47], [-6.61, 6.4, 24.49], [-8.77, 6.55, 26.66], [-6.72, 9.47, 28.17], [-8.86, 9.63, 26.55], [-6.7, 3.2, 6.71], [-4.47, 7.82, 6.9], [-2.23, 6.38, 6.65], [-4.46, 6.31, 8.96], [-6.7, 4.71, 8.96], [-4.47, 9.48, 8.94], [-2.23, 9.47, 11.19], [-4.46, 7.89, 11.19], [-2.23, 6.31, 11.19], [-4.46, 6.31, 13.42], [-6.69, 4.73, 13.42], [-4.46, 9.47, 13.42], [-2.23, 9.47, 15.65], [-4.46, 7.89, 15.65], [-2.23, 6.31, 15.65], [-4.46, 6.31, 17.88], [-6.69, 4.73, 17.88], [-4.46, 9.47, 17.88], [-2.23, 9.47, 20.11], [-4.46, 7.89, 20.11], [-2.23, 6.31, 20.11], [-4.48, 6.32, 22.28], [-6.69, 4.73, 22.33], [-4.46, 9.5, 22.35], [-2.24, 9.48, 24.6], [-4.46, 7.89, 24.48], [-2.34, 6.35, 24.42], [-4.31, 6.28, 26.94], [-6.62, 4.88, 26.59], [-4.25, 9.56, 27.17], [2.23, 3.2, 6.71], [-0.0, 1.51, 6.9], [-11.16, 6.38, 6.65], [-8.93, 12.62, 8.96], [2.23, 4.71, 8.96], [-0.0, 3.17, 8.94], [-11.16, 9.47, 11.19], [0.0, 1.58, 11.19], [-11.16, 6.31, 11.19], [0.0, 0.0, 13.42], [2.23, 4.73, 13.42], [0.0, 3.16, 13.42], [2.23, 3.16, 15.65], [0.0, 1.58, 15.65], [-11.16, 6.31, 15.65], [0.0, 0.0, 17.88], [2.23, 4.73, 17.88], [0.0, 3.16, 17.88], [-11.16, 9.47, 20.11], [0.0, 1.58, 20.11], [-11.16, 6.31, 20.11], [4.44, 6.3, 22.36], [2.22, 4.72, 22.35], [-0.05, 3.13, 22.38], [2.22, 3.2, 24.54], [-0.05, 1.5, 24.57], [-11.15, 6.4, 24.55], [-13.22, 6.34, 27.26], [2.24, 4.75, 27.25], [-0.07, 3.03, 26.56], [-2.23, 3.2, 6.71], [-0.0, 7.82, 6.9], [2.23, 6.38, 6.65], [0.0, 6.31, 8.96], [-2.23, 4.71, 8.96], [-4.47, 3.17, 8.94], [-2.23, 3.16, 11.19], [0.0, 7.89, 11.19], [2.23, 6.31, 11.19], [0.0, 6.31, 13.42], [-2.23, 4.73, 13.42], [-4.46, 3.16, 13.42], [-2.23, 3.16, 15.65], [0.0, 7.89, 15.65], [2.23, 6.31, 15.65], [0.0, 6.31, 17.88], [-2.23, 4.73, 17.88], [-4.46, 3.16, 17.88], [-2.23, 3.16, 20.11], [0.0, 7.89, 20.11], [2.23, 6.31, 20.11], [0.02, 6.3, 22.37], [-2.25, 4.7, 22.33], [-4.48, 3.15, 22.35], [-2.37, 3.2, 24.68], [-0.04, 7.83, 24.56], [2.23, 6.32, 24.76], [-0.44, 5.97, 26.65], [-2.18, 3.32, 28.16], [-4.6, 2.89, 27.12], [-3.72, 5.26, 41.25], [-2.25, 3.17, 41.24], [-1.08, 5.56, 41.37], [-4.89, 2.86, 41.37], [0.59, 3.58, 40.1], [0.89, 6.95, 40.1], [-1.49, 2.1, 39.06], [-4.2, 3.34, 38.86], [-1.76, 5.07, 38.86], [-0.75, 7.37, 37.99], [0.74, 5.26, 37.99], [-0.25, 2.98, 36.95], [1.73, 7.54, 36.95], [-2.98, 4.21, 36.78], [-5.08, 2.73, 35.9], [-0.89, 5.69, 35.9], [-2.24, 3.15, 34.48], [-3.73, 5.27, 34.48], [0.46, 3.5, 34.48], [1.01, 7.02, 34.48], [-0.9, 5.73, 33.07], [-5.06, 2.76, 33.07], [-2.91, 4.21, 32.15], [-2.69, 1.27, 31.97], [-0.29, 2.97, 31.98], [0.71, 5.28, 31.07], [-0.72, 7.43, 31.05], [-1.71, 5.21, 29.94], [-4.17, 3.42, 30.03], [-1.32, 1.92, 29.74], [0.86, 6.94, 29.1], [0.72, 3.67, 29.07], [-6.7, 9.46, 41.25], [-5.22, 7.37, 41.24], [-4.06, 9.76, 41.37], [-7.86, 7.07, 41.37], [-2.39, 7.78, 40.1], [-6.55, 4.84, 40.1], [-4.47, 6.31, 39.06], [-7.18, 7.55, 38.86], [-4.74, 9.28, 38.86], [-8.19, 5.26, 37.99], [-6.7, 3.16, 37.99], [-3.23, 7.19, 36.95], [-5.71, 5.44, 36.95], [-5.96, 8.42, 36.78], [-8.05, 6.94, 35.9], [-3.86, 9.89, 35.9], [-5.21, 7.36, 34.48], [-6.71, 9.48, 34.48], [-2.51, 7.7, 34.48], [-6.43, 4.92, 34.48], [-3.86, 9.87, 33.06], [-8.05, 6.92, 33.07], [-6.02, 8.42, 32.15], [-5.7, 5.46, 31.97], [-3.21, 7.19, 31.96], [-6.67, 3.16, 31.04], [-8.18, 5.22, 31.06], [-4.69, 9.18, 30.06], [-7.26, 7.51, 29.96], [-4.45, 6.31, 29.78], [-6.69, 4.73, 29.0], [-2.2, 7.92, 28.98], [-0.75, 1.05, 41.25], [-8.2, 11.58, 41.24], [-11.5, 7.66, 41.37], [2.55, 4.97, 41.37], [-9.82, 5.68, 40.1], [-9.53, 9.05, 40.1], [-7.44, 10.52, 39.06], [3.24, 5.45, 38.86], [-12.18, 7.17, 38.86], [2.22, 3.16, 37.99], [-9.68, 7.37, 37.99], [-10.67, 5.09, 36.95], [-8.69, 9.64, 36.95], [-0.01, 0.0, 36.78], [2.36, 4.83, 35.9], [-11.3, 7.79, 35.9], [-8.19, 11.57, 34.48], [-0.75, 1.06, 34.48], [-9.95, 5.6, 34.48], [-9.4, 9.13, 34.48], [-11.31, 7.76, 33.08], [2.36, 4.84, 33.08], [4.42, 6.3, 32.19], [-8.68, 9.65, 31.99], [-6.24, 11.33, 31.96], [-9.66, 7.34, 31.07], [2.21, 3.15, 31.11], [-12.11, 7.18, 30.14], [3.15, 5.4, 30.08], [-7.7, 10.7, 29.77], [-9.76, 8.91, 29.02], [-9.83, 5.58, 29.17]], "largest_force_eV_per_A": 0.04}, "notes_on_the_results": {"warnings": ["The joined cell has rearranged, moving an atom of Ni in YNiSb by 2.1 Å, and another search could end elsewhere.", "The crystals have begun to react or mix, and the values include that. These atoms have lost at least half of their shortest bonds to their own crystal, and are bonded to the other: 1 Ni of YNiSb (from Y to Si)."]}, "run_times": ["structure search with the learned potential PET-MAD and D3 (216 atoms): 368 s on 16 vCPUs (AMD EPYC).", "r²SCAN+rVV10 potentials and edges of a bulk crystal in our DFT code (3 atoms): 7 s on 16 vCPUs (Intel Xeon).", "HSE06 band edges of a bulk crystal in our DFT code (3 atoms): 7 s on 16 vCPUs (AMD EPYC).", "r²SCAN+rVV10 relaxation of a slab in our DFT code, 7 runs (96 to 216 atoms): 99 to 767 s each on 16 vCPUs (AMD EPYC).", "r²SCAN+rVV10 single point of a slab in our DFT code, 6 runs (96 to 216 atoms): 30 to 532 s each on 16 vCPUs (AMD EPYC, Intel Xeon).", "r²SCAN+rVV10 single point of a slab in our DFT code (216 atoms): 347 s on 60 vCPUs (Intel Xeon)."]}